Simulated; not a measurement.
{"series": "Wet etching of TaO(OH)₂–OTaO(OH)₂ by OH⁻", "what_changes": "the number of explicit waters", "about": "These values are gathered from the members' own records, and the series may have further members that aren't given here. A pair of members is compared in the methods that have both. The methods disagree on it if two put it in opposite orders, each by more than any stated margin, and it's otherwise too close to tell if one is within that margin. Signs are counted likewise. A percentage is null where the mean size is within the margin. Agreement between methods doesn't show that they're right.", "quantities": [{"quantity": "the free-energy barrier at 25 °C, in kJ/mol, as the largest rise from the separate reactants, their complex or an intermediate", "methods_and_checks": ["Each cluster is a free molecule, whose name gives the bond that breaks after a dash, or as atoms 1 and 2 of its SMILES, and one step's rate isn't a film's etch rate. The functionals' values are def2-TZVPD single points by PySCF 2.15.1, in SMD water unless another continuum is named, on B3LYP-D4's structures, which a learned potential proposed, and with B3LYP-D4's vibrations. Any CCSD(T) is Psi4 1.11's DLPNO, with MP2's correction to the basis limit and ωB97M-V's solvation. The separate reactants are the cluster alone, and the etchant with its waters, each at 1 mol/L but for water, which is pure. Every method's barrier is along the path whose top is the lowest found by ωB97M-V, though it may start from a minimum beside that path, and every method's highest free energy is on that same path, which needn't be the lowest by the other methods. These calculations missed their check against measurements. ωB97M-V's barriers are 13 kJ/mol (17%) off on average for molecules in water, and order 49 of 53 clearly different pairs rightly, but its differences are about as far off as the measured ones are large. Against films' etch rates it's 27 kJ/mol (30%) off for Si, Ge and their compounds, and 44 (54%) too low for metals' oxides. It orders only 24 of 35 clear pairs of films rightly, and wrongly makes nitride faster than silica in dilute HF, and Ge slower than Si in H₂O₂.", "A metal starts with at most four neighbours here, fewer than it has in many solids, and so may react far more easily than its film. Its levels include its uptake of water, which is taken to be fast, so they aren't like for like with a nonmetal's. It can take up only the case's own few waters, which it shares with any second metal, so it may still have too few.", {"for": ["no further water molecules", "1 further water molecule"], "about": "The continuum alone hydrates a small ion too weakly, so with few waters the separate reactants lie too high, by tens of kJ/mol where there are none, and the levels above them are too low. The barrier can still be much higher, with so little water to carry a proton or hydrate the group that leaves."}, "Water's own path also runs in such a bath, so a barrier above water's doesn't mean that this etchant slows the step."], "members": [{"member": "no further water molecules", "note": "Hydrolysis. Its record lists a doubt.", "ωB97M-V": 68.5, "PBE0-D3(BJ)": 61.5, "r²SCAN-D4": 60.9, "LC-ωPBE-D3(BJ)": 71.8, "ωB97M-V in C-PCM": 91.8}, {"member": "1 further water molecule", "note": "Hydrolysis.", "ωB97M-V": 48.2, "PBE0-D3(BJ)": 39.4, "r²SCAN-D4": 43.1, "LC-ωPBE-D3(BJ)": 49.1, "ωB97M-V in C-PCM": 67.8}, {"member": "2 further water molecules", "note": "Hydrolysis. Its record lists a doubt.", "ωB97M-V": 50.0, "PBE0-D3(BJ)": 42.8, "r²SCAN-D4": 44.9, "LC-ωPBE-D3(BJ)": 47.9, "ωB97M-V in C-PCM": 65.3}, {"member": "3 further water molecules", "note": "Hydrolysis.", "ωB97M-V": 52.5, "PBE0-D3(BJ)": 49.6, "r²SCAN-D4": 49.9, "LC-ωPBE-D3(BJ)": 52.8, "ωB97M-V in C-PCM": 56.1}, {"member": "4 further water molecules", "note": "Hydrolysis. Its record lists a doubt.", "ωB97M-V": 56.7, "PBE0-D3(BJ)": 52.7, "r²SCAN-D4": 56.3, "LC-ωPBE-D3(BJ)": 56.3, "ωB97M-V in C-PCM": 69.7}, {"member": "6 further water molecules", "note": "Hydrolysis.", "ωB97M-V": 58.5, "PBE0-D3(BJ)": 55.0, "r²SCAN-D4": 59.0, "LC-ωPBE-D3(BJ)": 59.8, "ωB97M-V in C-PCM": 69.6}], "agreement": {"margin": 4.0, "all methods": {"on_each_member's_sign": {"agree": 6, "disagree": 0}, "on_each_pair's_order": {"agree": 7, "disagree": 2, "too_close_to_tell": 6}}, "PBE0-D3(BJ) against ωB97M-V": {"on_each_member's_sign": {"agree": 6, "disagree": 0}, "on_each_pair's_order": {"agree": 11, "disagree": 0, "too_close_to_tell": 4}, "mean_difference": -5.57, "mean_absolute_difference_as_percent_of_the_mean_size": 10.0, "mean_absolute_difference_in_changes_between_members_as_percent_of_their_mean_size": 33.2}, "r²SCAN-D4 against ωB97M-V": {"on_each_member's_sign": {"agree": 6, "disagree": 0}, "on_each_pair's_order": {"agree": 11, "disagree": 0, "too_close_to_tell": 4}, "mean_difference": -3.38, "mean_absolute_difference_as_percent_of_the_mean_size": 6.4, "mean_absolute_difference_in_changes_between_members_as_percent_of_their_mean_size": 43.5}, "LC-ωPBE-D3(BJ) against ωB97M-V": {"on_each_member's_sign": {"agree": 6, "disagree": 0}, "on_each_pair's_order": {"agree": 10, "disagree": 0, "too_close_to_tell": 5}, "mean_difference": 0.55, "mean_absolute_difference_as_percent_of_the_mean_size": 2.5, "mean_absolute_difference_in_changes_between_members_as_percent_of_their_mean_size": 24.9}, "ωB97M-V in C-PCM against ωB97M-V": {"on_each_member's_sign": {"agree": 6, "disagree": 0}, "on_each_pair's_order": {"agree": 9, "disagree": 1, "too_close_to_tell": 5}, "mean_difference": 14.3, "mean_absolute_difference_as_percent_of_the_mean_size": 25.7, "mean_absolute_difference_in_changes_between_members_as_percent_of_their_mean_size": 96.3}}}, {"quantity": "the path's highest free energy above the separate reactants at 25 °C, in kJ/mol", "methods_and_checks": ["Each cluster is a free molecule, whose name gives the bond that breaks after a dash, or as atoms 1 and 2 of its SMILES, and one step's rate isn't a film's etch rate. The functionals' values are def2-TZVPD single points by PySCF 2.15.1, in SMD water unless another continuum is named, on B3LYP-D4's structures, which a learned potential proposed, and with B3LYP-D4's vibrations. Any CCSD(T) is Psi4 1.11's DLPNO, with MP2's correction to the basis limit and ωB97M-V's solvation. The separate reactants are the cluster alone, and the etchant with its waters, each at 1 mol/L but for water, which is pure. Every method's barrier is along the path whose top is the lowest found by ωB97M-V, though it may start from a minimum beside that path, and every method's highest free energy is on that same path, which needn't be the lowest by the other methods. These calculations missed their check against measurements. ωB97M-V's barriers are 13 kJ/mol (17%) off on average for molecules in water, and order 49 of 53 clearly different pairs rightly, but its differences are about as far off as the measured ones are large. Against films' etch rates it's 27 kJ/mol (30%) off for Si, Ge and their compounds, and 44 (54%) too low for metals' oxides. It orders only 24 of 35 clear pairs of films rightly, and wrongly makes nitride faster than silica in dilute HF, and Ge slower than Si in H₂O₂.", "A metal starts with at most four neighbours here, fewer than it has in many solids, and so may react far more easily than its film. Its levels include its uptake of water, which is taken to be fast, so they aren't like for like with a nonmetal's. It can take up only the case's own few waters, which it shares with any second metal, so it may still have too few.", {"for": ["no further water molecules", "1 further water molecule"], "about": "The continuum alone hydrates a small ion too weakly, so with few waters the separate reactants lie too high, by tens of kJ/mol where there are none, and the levels above them are too low. The barrier can still be much higher, with so little water to carry a proton or hydrate the group that leaves."}, "Water's own path also runs in such a bath, so a barrier above water's doesn't mean that this etchant slows the step."], "members": [{"member": "no further water molecules", "ωB97M-V": -56.0, "PBE0-D3(BJ)": -59.0, "r²SCAN-D4": -68.8, "LC-ωPBE-D3(BJ)": -50.2, "ωB97M-V in C-PCM": -83.5}, {"member": "1 further water molecule", "ωB97M-V": -69.1, "PBE0-D3(BJ)": -63.9, "r²SCAN-D4": -74.8, "LC-ωPBE-D3(BJ)": -64.5, "ωB97M-V in C-PCM": -106.8}, {"member": "2 further water molecules", "ωB97M-V": -75.0, "PBE0-D3(BJ)": -61.4, "r²SCAN-D4": -76.5, "LC-ωPBE-D3(BJ)": -71.9, "ωB97M-V in C-PCM": -107.2}, {"member": "3 further water molecules", "ωB97M-V": -90.0, "PBE0-D3(BJ)": -62.3, "r²SCAN-D4": -85.1, "LC-ωPBE-D3(BJ)": -84.8, "ωB97M-V in C-PCM": -141.2}, {"member": "4 further water molecules", "ωB97M-V": -88.1, "PBE0-D3(BJ)": -64.3, "r²SCAN-D4": -81.5, "LC-ωPBE-D3(BJ)": -83.7, "ωB97M-V in C-PCM": -136.1}, {"member": "6 further water molecules", "ωB97M-V": -94.5, "PBE0-D3(BJ)": -69.9, "r²SCAN-D4": -86.8, "LC-ωPBE-D3(BJ)": -88.6, "ωB97M-V in C-PCM": -145.5}], "agreement": {"margin": 4.0, "all methods": {"on_each_member's_sign": {"agree": 6, "disagree": 0}, "on_each_pair's_order": {"agree": 6, "disagree": 0, "too_close_to_tell": 9}}, "PBE0-D3(BJ) against ωB97M-V": {"on_each_member's_sign": {"agree": 6, "disagree": 0}, "on_each_pair's_order": {"agree": 7, "disagree": 0, "too_close_to_tell": 8}, "mean_difference": 15.3, "mean_absolute_difference_as_percent_of_the_mean_size": 20.7, "mean_absolute_difference_in_changes_between_members_as_percent_of_their_mean_size": 82.7}, "r²SCAN-D4 against ωB97M-V": {"on_each_member's_sign": {"agree": 6, "disagree": 0}, "on_each_pair's_order": {"agree": 12, "disagree": 0, "too_close_to_tell": 3}, "mean_difference": -0.133, "mean_absolute_difference_as_percent_of_the_mean_size": 8.3, "mean_absolute_difference_in_changes_between_members_as_percent_of_their_mean_size": 54.3}, "LC-ωPBE-D3(BJ) against ωB97M-V": {"on_each_member's_sign": {"agree": 6, "disagree": 0}, "on_each_pair's_order": {"agree": 13, "disagree": 0, "too_close_to_tell": 2}, "mean_difference": 4.83, "mean_absolute_difference_as_percent_of_the_mean_size": 6.1, "mean_absolute_difference_in_changes_between_members_as_percent_of_their_mean_size": 7.0}, "ωB97M-V in C-PCM against ωB97M-V": {"on_each_member's_sign": {"agree": 6, "disagree": 0}, "on_each_pair's_order": {"agree": 13, "disagree": 0, "too_close_to_tell": 2}, "mean_difference": -41.3, "mean_absolute_difference_as_percent_of_the_mean_size": 52.4, "mean_absolute_difference_in_changes_between_members_as_percent_of_their_mean_size": 69.0}}}]}